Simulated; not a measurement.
{"material": "R-3m RbTmS₂(0001) on I-42d AgInS₂(101)", "family": "junctions of semiconductors and insulators", "design": {"substrate": "AgInS2", "film": "RbTmS2", "fit": 1}, "method": "One abrupt interface between two stoichiometric slabs in vacuum, at 0 K, with the film strained to the substrate. Indices are on the axes of each space group's standard setting. Each crystal was relaxed beforehand in r²SCAN+rVV10 in VASP. The learned potential PET-MAD ranked its faces and endings, and with D3 chose the arrangement, and but for magnetic metals and some other magnets set the film's thinning and inner displacements and each slab's far face, which DFT holds as they are. r²SCAN+rVV10 in our DFT code (PAW, 480 eV, dipole correction) relaxed up to 6 Å on each side of the interface, and the same atoms of each slab alone, for up to three pairs of endings. The values are those of the pair with the highest work of separation less the cost of its two cuts, which is the potential's less what the bare slabs gain in DFT. Band edges are those of the unstrained bulk crystals in HSE06, plus any spin–orbit shift from r²SCAN in VASP, lined up by the atoms' potentials in each slab's middle, and followed to the interface along any field there.", "check_against_measurements": {"summary": "The valence offsets were compared with published measurements on 103 pairs, whatever face was measured, and the conduction offsets on 40, many of them derived from measured gaps. They were 0.91 and 0.93 eV off (root mean square). Half of the valence offsets were within 0.38 eV, but 19 missed by over 1 eV, and the worst by 3.9 eV. Sorted afterwards, those with a face that is said to be made neutral by a partly filled plane, or with a warning of a field, did no better than predicting no change, and those with a gap of over 6 eV were about 1.2 eV off. The work and the dipole are unchecked. About a fifth of the library was added after this comparison: most of its magnets, ordered alloys and semimetals, every crystal of over 24 atoms, and those with Pr, Nd or a noble gas.", "properties": {"valence offset": {"bar": "missed, with a mean error in a change of 0.92 eV, against a bar of 0.35 and 1.76 for predicting no change", "least_change_taken_as_resolved": "0.95 eV"}, "conduction offset": {"bar": "missed, with a mean error in a change of 0.70 eV, against a bar of 0.35 and 1.42 for predicting no change", "least_change_taken_as_resolved": "0.95 eV"}}}, "known_limit": "Where our DFT code holds a lanthanide's 4f shell in the core, it uses pslibrary's PAW files with an added f projector. That projector was set by agreement with VASP, so a repeat in VASP isn't wholly independent. Our DFT code often warns that a k-mesh, which is shifted off Γ, lacks the crystal's symmetry. For 107 bulk crystals with that warning, the HSE06 gaps were within 0.1 eV of VASP's. Its effect on the slabs is untested.", "warnings": ["The 4f electrons of Tm are held in the core, as for a trivalent atom, by pslibrary's PAW files with an added f projector that was set by agreement with VASP.", "Nothing tests how far the two crystals would react in time, or whether this interface could be grown. Other faces, endings or oxygen contents can give very different values."], "caution": "Some of these results are doubtful; see the notes after them.", "substrate": {"formula": "AgInS2", "space_group": "I-42d", "lattice_lengths_A": [5.877, 5.877, 11.228], "face": "(101)", "cells_in_the_ending": 1, "outer_planes_before_relaxing": "S, In at 0.6 Å, S at 1.2 Å, In at 1.9 Å", "on_the_relaxed_bare_face": "each element's outermost atom lies at a depth of 0.0 Å for S, 1.2 Å for In and 3.0 Å for Ag", "hse06_gap_eV": 1.45, "r2scan_rvv10_gap_without_spin_orbit_coupling_eV": 0.78, "spin_orbit_coupling_included": true, "bare_ionisation_energy_eV": 6.42, "bare_electron_affinity_eV": 4.97}, "film": {"formula": "RbTmS2", "space_group": "R-3m", "lattice_lengths_A": [3.982, 3.982, 22.815], "face": "(0001)", "cells_in_the_ending": 2, "outer_planes_before_relaxing": "Rb, S₂ at 2.3 Å", "on_the_relaxed_bare_face": "each element's outermost atom lies at a depth of 0.0 Å for Rb, 2.0 Å for S and 3.4 Å for Tm", "note": "The lattice lengths are the unstrained crystal's, and the bare levels the strained film's.", "hse06_gap_eV": 3.18, "r2scan_rvv10_gap_without_spin_orbit_coupling_eV": 2.65, "spin_orbit_coupling_included": true, "bare_ionisation_energy_eV": 2.09, "bare_electron_affinity_eV": -1.09}, "fit": "8 cells of RbTmS₂(0001) on 3 of AgInS₂(101), with [1-100] along [11-1], in 111.7 Å² and 216 atoms; the film is strained by +2.3% and −0.6% in the plane and −0.9% along its normal", "values": {"valence_offset_eV": 1.34, "conduction_offset_eV": 3.07, "work_of_separation_J_per_m2": 0.27, "shortest_distance_across_A": 3.27, "interface_dipole_eV": -2.99, "alignment": "staggered (type II), with the lower conduction edge in AgInS₂ and the higher valence edge in RbTmS₂"}, "standard_errors": {"valence_offset_eV": 0.2, "conduction_offset_eV": 0.2, "interface_dipole_eV": 0.2}, "definitions": {"valence_offset_eV": "The film's valence edge less the substrate's.", "conduction_offset_eV": "The film's conduction edge less the substrate's.", "work_of_separation_J_per_m2": "The energy to part the interface into two relaxed slabs, with the film still strained.", "shortest_distance_across_A": "The shortest distance between an atom of the substrate and one of the film.", "interface_dipole_eV": "How far joining raises the film's levels against the substrate's, from where a common vacuum level puts them.", "standard_errors": "Rough allowances for tied endings, a field in a slab, charge in r²SCAN's bands or a semimetal's gap on the k-mesh. They aren't statistical, and leave out the method's own error."}, "search": ["the learned potential PET-MAD, with D3's dispersion, relaxed 32 placings of 2 pairs of endings, and has a work of separation of 0.45 J/m² for this one", "AgInS₂ ends, before relaxing and in one cell of its face, in S, In at 0.6 Å, S at 1.2 Å, In at 1.9 Å", "RbTmS₂(0001) is made neutral by a partly filled outer plane, and ends, before relaxing and in 2 cells of its face, in Rb, S₂ at 2.3 Å", "the potential has no spin, and was given Y in place of Tm"], "other_endings": ["in the same DFT with AgInS₂ ending in Ag, S at 0.7 Å, Ag at 1.3 Å, S at 2.0 Å, which ranks 0.02 J/m² behind: valence offset +1.36 eV, conduction offset +3.09 eV, dipole −2.81 eV and work of separation 0.25 J/m², with a bare ionisation energy of 6.26 eV for AgInS₂ and Rb–S nearest across (its joined cell's furthest atom, of Ag, moved 1.22 Å; less sure, for charge in r²SCAN's own bands, states deep in a bare slab's gap and a rearranged joined cell)"], "bonding": "shortest distance across 3.27 Å (Rb–S, the film's atom first); contacts within 1.17 times their covalent radii and 0.7 Å of both atoms' shortest: Rb–S 4.5 per nm² at 3.27–3.69 Å", "structure": {"cell_A": [[-2.938, 6.336, 0.0], [-14.692, -6.336, 0.0], [0.0, 0.0, 64.0]], "symbols": "Ag S Ag S In S In S Ag S Ag S In S In S Ag S Ag S In S In S Ag S Ag S In S In S Ag S Ag S In S In S Ag S Ag S In S In S Ag S Ag S In S In S Ag S Ag S In S In S Ag S Ag S In S In S Ag S Ag S In S In S Ag S Ag S In S In S Ag S Ag S In S In S Ag S Ag S In S In S Ag S Ag S In S In S Ag S Ag S In S In S Rb S S Tm Tm S S Rb Rb S S Tm Tm S S Rb Rb S S Tm Tm S S Rb Rb S S Tm Tm S S Rb Rb S S Tm Tm S S Rb Rb S S Tm Tm S S Rb Rb S S Tm Tm S S Rb Rb S S Tm Tm S S Rb Rb S S Tm Tm S S Rb Rb S S Tm Tm S S Rb Rb S S Tm Tm S S Rb Rb S S Tm Tm S S Rb", "substrate_atoms": 120, "positions_from_the_learned_potential_A": [[-5.77, -0.43, 7.8], [-9.9, 1.02, 7.19], [-5.59, 2.36, 8.54], [-4.55, 4.72, 8.92], [-8.9, 0.43, 9.33], [-7.46, 2.31, 10.13], [-5.88, -2.05, 10.78], [-4.39, -0.17, 11.34], [-5.88, 1.77, 12.06], [-4.35, 3.7, 12.71], [-2.94, -0.72, 13.36], [-7.35, 1.24, 14.06], [-8.82, 3.13, 14.66], [-4.47, -1.28, 15.31], [-5.88, 0.65, 15.96], [-10.28, 2.54, 16.56], [-5.88, 4.5, 17.26], [-7.29, 0.09, 17.91], [-8.82, 2.01, 18.56], [-7.35, 3.96, 19.27], [-5.88, -0.48, 19.87], [-10.34, 1.45, 20.52], [-5.88, 3.37, 21.17], [-4.41, 5.27, 21.77], [-8.82, 0.89, 22.47], [-7.29, 2.81, 23.12], [-5.88, -1.6, 23.77], [-10.28, 0.35, 24.48], [-5.88, 2.25, 25.07], [-4.47, 4.17, 25.72], [-2.94, -0.24, 26.37], [-7.36, 1.66, 27.0], [-8.72, 3.71, 27.67], [-4.36, -0.67, 28.39], [-6.22, 1.01, 29.15], [-10.39, 2.98, 29.53], [-5.88, 5.03, 30.34], [-7.41, 0.39, 31.31], [-8.38, 2.59, 30.82], [-7.29, 4.23, 32.17], [-2.83, 5.9, 7.8], [-4.02, 1.02, 7.19], [-14.4, -3.98, 8.54], [-13.36, -1.62, 8.92], [-3.02, 0.43, 9.33], [-1.59, 2.31, 10.13], [-2.94, 4.29, 10.78], [-16.14, -0.17, 11.34], [-14.69, -4.56, 12.06], [-13.16, -2.64, 12.71], [-14.69, -0.72, 13.36], [-1.47, 1.24, 14.06], [-2.94, 3.13, 14.66], [-16.22, -1.28, 15.31], [-14.69, -5.69, 15.96], [-4.41, 2.54, 16.56], [-14.69, -1.84, 17.26], [-1.41, 0.09, 17.91], [-2.94, 2.01, 18.56], [-16.16, -2.37, 19.27], [-2.94, 5.86, 19.87], [-4.47, 1.45, 20.52], [-14.69, -2.96, 21.17], [-13.22, -1.07, 21.77], [-2.94, 0.89, 22.47], [-1.41, 2.81, 23.12], [-2.94, 4.74, 23.77], [-4.41, 0.35, 24.48], [-14.69, -4.09, 25.07], [-13.28, -2.16, 25.72], [-14.69, -0.24, 26.37], [-1.48, 1.65, 26.99], [-2.88, 3.65, 27.72], [-16.07, -0.74, 28.38], [-15.0, -5.42, 29.09], [-4.64, 3.02, 29.49], [-14.59, -1.39, 30.27], [-1.55, 0.5, 31.25], [-2.52, 2.65, 30.6], [-16.23, -1.99, 31.98], [-11.65, -0.43, 7.8], [-12.84, -5.32, 7.19], [-11.46, 2.36, 8.54], [-7.49, -1.62, 8.92], [-14.78, 0.43, 9.33], [-10.4, -4.02, 10.13], [-11.75, -2.05, 10.78], [-10.26, -0.17, 11.34], [-11.75, 1.77, 12.06], [-7.29, -2.64, 12.71], [-8.82, -0.72, 13.36], [-13.22, 1.24, 14.06], [-11.75, -3.2, 14.66], [-10.34, -1.28, 15.31], [-11.75, 0.65, 15.96], [-13.22, -3.79, 16.56], [-8.82, -1.84, 17.26], [-13.16, 0.09, 17.91], [-11.75, -4.33, 18.56], [-10.28, -2.37, 19.27], [-11.75, -0.48, 19.87], [-13.28, -4.89, 20.52], [-8.82, -2.96, 21.17], [-7.35, -1.07, 21.77], [-14.69, 0.89, 22.47], [-10.22, -3.53, 23.12], [-11.75, -1.6, 23.77], [-16.16, 0.35, 24.48], [-11.75, 2.25, 25.07], [-7.41, -2.16, 25.72], [-8.82, -0.24, 26.37], [-13.23, 1.65, 26.99], [-11.7, -2.68, 27.69], [-10.23, -0.73, 28.35], [-12.01, 1.01, 29.09], [-13.38, -3.44, 29.5], [-8.79, -1.37, 30.26], [-13.16, 0.34, 31.25], [-11.29, -3.9, 30.61], [-10.42, -2.1, 31.92], [-1.71, 2.04, 56.81], [-0.72, -0.02, 54.73], [-15.04, -2.41, 54.76], [-2.67, 4.23, 53.29], [-14.05, -4.52, 53.24], [-1.69, 2.12, 51.77], [-16.0, -0.28, 51.77], [-15.0, -2.36, 49.45], [-0.68, 0.01, 49.45], [-14.03, -4.48, 47.12], [-2.64, 4.23, 47.12], [-15.98, -0.25, 45.68], [-1.66, 2.13, 45.68], [-15.0, -2.36, 44.25], [-0.67, 0.02, 44.25], [-2.64, 4.24, 41.92], [-14.02, -4.47, 41.92], [-1.62, 2.13, 39.67], [-15.97, -0.21, 39.67], [-0.63, 0.02, 38.1], [-14.98, -2.31, 38.15], [-2.58, 4.26, 36.69], [-13.97, -4.41, 36.68], [-1.54, 2.09, 34.51], [-12.72, -2.71, 56.81], [-11.74, -4.77, 54.73], [-11.37, -0.82, 54.76], [-13.69, -0.52, 53.29], [-10.37, -2.93, 53.24], [-12.7, -2.63, 51.77], [-12.32, 1.3, 51.77], [-11.33, -0.78, 49.45], [-11.7, -4.74, 49.45], [-10.36, -2.9, 47.12], [-13.66, -0.52, 47.12], [-12.31, 1.33, 45.68], [-12.68, -2.63, 45.68], [-11.32, -0.77, 44.25], [-11.69, -4.73, 44.25], [-13.66, -0.51, 41.92], [-10.35, -2.89, 41.92], [-12.65, -2.6, 39.68], [-12.29, 1.39, 39.68], [-11.66, -4.71, 38.11], [-11.3, -0.72, 38.16], [-13.61, -0.46, 36.72], [-10.32, -2.81, 36.68], [-12.68, -2.43, 34.49], [-9.05, -1.12, 56.81], [-8.07, -3.19, 54.73], [-7.69, 0.76, 54.76], [-10.02, 1.06, 53.29], [-6.7, -1.35, 53.24], [-9.03, -1.05, 51.77], [-8.65, 2.88, 51.77], [-7.66, 0.81, 49.45], [-8.03, -3.15, 49.45], [-6.68, -1.31, 47.12], [-9.99, 1.06, 47.12], [-8.64, 2.92, 45.68], [-9.0, -1.04, 45.68], [-7.65, 0.81, 44.25], [-8.02, -3.15, 44.25], [-9.98, 1.07, 41.92], [-6.68, -1.31, 41.92], [-8.97, -1.02, 39.68], [-8.62, 2.96, 39.68], [-7.99, -3.13, 38.11], [-7.62, 0.86, 38.17], [-9.93, 1.12, 36.72], [-6.63, -1.25, 36.7], [-8.9, -0.9, 34.55], [-5.38, 0.46, 56.81], [-4.4, -1.6, 54.73], [-4.02, 2.35, 54.76], [-6.35, 2.65, 53.29], [-3.03, 0.24, 53.24], [-5.36, 0.54, 51.77], [-4.98, 4.47, 51.77], [-3.98, 2.39, 49.45], [-4.35, -1.57, 49.45], [-3.01, 0.27, 47.12], [-6.32, 2.65, 47.12], [-4.96, 4.5, 45.68], [-5.33, 0.54, 45.68], [-3.98, 2.4, 44.25], [-4.35, -1.56, 44.25], [-6.31, 2.65, 41.92], [-3.01, 0.28, 41.92], [-5.29, 0.56, 39.68], [-4.93, 4.54, 39.66], [-4.3, -1.56, 38.11], [-3.95, 2.43, 38.14], [-6.26, 2.67, 36.7], [-2.97, 0.32, 36.67], [-5.31, 0.58, 34.45]], "relaxed_positions_A": [[-5.77, -0.43, 7.8], [-9.9, 1.02, 7.19], [-5.59, 2.36, 8.54], [-4.55, 4.72, 8.92], [-8.9, 0.43, 9.33], [-7.46, 2.31, 10.13], [-5.88, -2.05, 10.78], [-4.39, -0.17, 11.34], [-5.88, 1.77, 12.06], [-4.35, 3.7, 12.71], [-2.94, -0.72, 13.36], [-7.35, 1.24, 14.06], [-8.82, 3.13, 14.66], [-4.47, -1.28, 15.31], [-5.88, 0.65, 15.96], [-10.28, 2.54, 16.56], [-5.88, 4.5, 17.26], [-7.29, 0.09, 17.91], [-8.82, 2.01, 18.56], [-7.35, 3.96, 19.27], [-5.88, -0.48, 19.87], [-10.34, 1.45, 20.52], [-5.88, 3.37, 21.17], [-4.41, 5.27, 21.77], [-8.82, 0.89, 22.47], [-7.29, 2.81, 23.12], [-5.88, -1.6, 23.77], [-10.28, 0.35, 24.48], [-5.88, 2.25, 25.07], [-4.47, 4.17, 25.72], [-2.94, -0.24, 26.37], [-7.36, 1.66, 26.98], [-8.79, 3.68, 27.71], [-4.35, -0.72, 28.37], [-6.17, 0.95, 29.13], [-10.41, 2.97, 29.57], [-5.92, 5.03, 30.38], [-7.38, 0.38, 31.28], [-8.39, 2.58, 30.88], [-7.36, 4.28, 32.21], [-2.83, 5.9, 7.8], [-4.02, 1.02, 7.19], [-14.4, -3.98, 8.54], [-13.36, -1.62, 8.92], [-3.02, 0.43, 9.33], [-1.59, 2.31, 10.13], [-2.94, 4.29, 10.78], [-16.14, -0.17, 11.34], [-14.69, -4.56, 12.06], [-13.16, -2.64, 12.71], [-14.69, -0.72, 13.36], [-1.47, 1.24, 14.06], [-2.94, 3.13, 14.66], [-16.22, -1.28, 15.31], [-14.69, -5.69, 15.96], [-4.41, 2.54, 16.56], [-14.69, -1.84, 17.26], [-1.41, 0.09, 17.91], [-2.94, 2.01, 18.56], [-16.16, -2.37, 19.27], [-2.94, 5.86, 19.87], [-4.47, 1.45, 20.52], [-14.69, -2.96, 21.17], [-13.22, -1.07, 21.77], [-2.94, 0.89, 22.47], [-1.41, 2.81, 23.12], [-2.94, 4.74, 23.77], [-4.41, 0.35, 24.48], [-14.69, -4.09, 25.07], [-13.28, -2.16, 25.72], [-14.69, -0.24, 26.37], [-1.48, 1.66, 26.98], [-2.96, 3.63, 27.75], [-16.05, -0.81, 28.36], [-14.94, -5.48, 29.08], [-4.67, 3.01, 29.55], [-14.61, -1.4, 30.32], [-1.54, 0.48, 31.23], [-2.49, 2.65, 30.6], [-16.24, -1.99, 32.03], [-11.65, -0.43, 7.8], [-12.84, -5.32, 7.19], [-11.46, 2.36, 8.54], [-7.49, -1.62, 8.92], [-14.78, 0.43, 9.33], [-10.4, -4.02, 10.13], [-11.75, -2.05, 10.78], [-10.26, -0.17, 11.34], [-11.75, 1.77, 12.06], [-7.29, -2.64, 12.71], [-8.82, -0.72, 13.36], [-13.22, 1.24, 14.06], [-11.75, -3.2, 14.66], [-10.34, -1.28, 15.31], [-11.75, 0.65, 15.96], [-13.22, -3.79, 16.56], [-8.82, -1.84, 17.26], [-13.16, 0.09, 17.91], [-11.75, -4.33, 18.56], [-10.28, -2.37, 19.27], [-11.75, -0.48, 19.87], [-13.28, -4.89, 20.52], [-8.82, -2.96, 21.17], [-7.35, -1.07, 21.77], [-14.69, 0.89, 22.47], [-10.22, -3.53, 23.12], [-11.75, -1.6, 23.77], [-16.16, 0.35, 24.48], [-11.75, 2.25, 25.07], [-7.41, -2.16, 25.72], [-8.82, -0.24, 26.37], [-13.23, 1.66, 26.98], [-11.77, -2.69, 27.73], [-10.21, -0.77, 28.34], [-11.97, 0.96, 29.07], [-13.4, -3.46, 29.54], [-8.8, -1.37, 30.3], [-13.13, 0.32, 31.22], [-11.25, -3.91, 30.62], [-10.45, -2.08, 31.95], [-1.7, 2.05, 56.81], [-0.72, -0.01, 54.73], [-15.03, -2.4, 54.75], [-2.67, 4.24, 53.28], [-14.04, -4.51, 53.24], [-1.68, 2.13, 51.76], [-15.99, -0.28, 51.76], [-15.0, -2.35, 49.45], [-0.67, 0.02, 49.45], [-14.02, -4.47, 47.12], [-2.64, 4.24, 47.12], [-15.98, -0.24, 45.68], [-1.65, 2.13, 45.68], [-14.99, -2.35, 44.24], [-0.66, 0.03, 44.24], [-2.63, 4.25, 41.91], [-14.02, -4.47, 41.91], [-1.62, 2.13, 39.57], [-15.96, -0.21, 39.58], [-0.63, 0.02, 38.09], [-14.97, -2.31, 38.14], [-2.57, 4.26, 36.7], [-13.96, -4.41, 36.71], [-1.52, 2.07, 34.56], [-12.72, -2.7, 56.81], [-11.74, -4.76, 54.73], [-11.36, -0.82, 54.75], [-13.69, -0.52, 53.28], [-10.37, -2.93, 53.24], [-12.7, -2.63, 51.76], [-12.32, 1.31, 51.76], [-11.32, -0.77, 49.45], [-11.69, -4.73, 49.45], [-10.35, -2.89, 47.12], [-13.66, -0.51, 47.12], [-12.3, 1.34, 45.68], [-12.67, -2.62, 45.68], [-11.32, -0.77, 44.24], [-11.68, -4.73, 44.24], [-13.65, -0.51, 41.91], [-10.34, -2.88, 41.91], [-12.64, -2.6, 39.59], [-12.28, 1.38, 39.58], [-11.65, -4.7, 38.1], [-11.3, -0.72, 38.15], [-13.6, -0.46, 36.74], [-10.32, -2.81, 36.7], [-12.67, -2.44, 34.54], [-9.04, -1.12, 56.81], [-8.06, -3.18, 54.73], [-7.69, 0.77, 54.75], [-10.01, 1.07, 53.28], [-6.69, -1.34, 53.24], [-9.02, -1.04, 51.76], [-8.64, 2.89, 51.76], [-7.65, 0.81, 49.45], [-8.02, -3.15, 49.45], [-6.68, -1.3, 47.12], [-9.98, 1.07, 47.12], [-8.63, 2.93, 45.68], [-9.0, -1.03, 45.68], [-7.64, 0.82, 44.24], [-8.01, -3.14, 44.24], [-9.98, 1.08, 41.91], [-6.67, -1.3, 41.91], [-8.97, -1.02, 39.59], [-8.61, 2.96, 39.58], [-7.99, -3.13, 38.1], [-7.62, 0.86, 38.15], [-9.93, 1.12, 36.73], [-6.62, -1.24, 36.71], [-8.89, -0.92, 34.59], [-5.37, 0.47, 56.81], [-4.39, -1.6, 54.73], [-4.01, 2.35, 54.75], [-6.34, 2.65, 53.28], [-3.02, 0.24, 53.24], [-5.35, 0.54, 51.76], [-4.97, 4.47, 51.76], [-3.98, 2.4, 49.45], [-4.34, -1.56, 49.45], [-3.0, 0.28, 47.12], [-6.31, 2.66, 47.12], [-4.96, 4.51, 45.68], [-5.32, 0.55, 45.68], [-3.97, 2.4, 44.24], [-4.34, -1.56, 44.24], [-6.3, 2.66, 41.91], [-3.0, 0.29, 41.91], [-5.29, 0.56, 39.58], [-4.93, 4.53, 39.57], [-4.3, -1.56, 38.1], [-3.95, 2.43, 38.12], [-6.26, 2.68, 36.71], [-2.97, 0.32, 36.7], [-5.28, 0.6, 34.5]], "largest_force_eV_per_A": 0.029}, "notes_on_the_results": {"warnings": ["Alone, the slab of RbTmS₂ has states deep in its gap, as a face that isn't fully reconstructed does. Its bare levels, the dipole and the work may therefore be far from a real surface's, and so may the line-up where the crystals hardly bond.", "In r²SCAN's narrower gaps the two crystals' bands overlap, so charge that passes between them may make the offsets too small."]}, "run_times": ["structure search with the learned potential PET-MAD and D3 (216 atoms): 343 s on 16 vCPUs (AMD EPYC).", "r²SCAN+rVV10 potentials and edges of a bulk crystal in our DFT code, 2 runs (4 to 8 atoms): 6 to 7 s each on 16 vCPUs (AMD EPYC).", "HSE06 band edges of a bulk crystal in our DFT code (8 atoms): 20 s on 16 vCPUs (AMD EPYC).", "HSE06 band edges of a bulk crystal in our DFT code (4 atoms): 45 s on 16 vCPUs (AMD EPYC).", "r²SCAN+rVV10 relaxation of a slab in our DFT code, 5 runs (96 to 216 atoms): 66 to 1,640 s each on 16 vCPUs (AMD EPYC, Intel Xeon).", "r²SCAN+rVV10 single point of a slab in our DFT code, 2 runs (216 atoms): 497 to 602 s each on 60 vCPUs (AMD EPYC).", "r²SCAN+rVV10 single point of a slab in our DFT code, 3 runs (96 to 120 atoms): 86 to 104 s each on 16 vCPUs (AMD EPYC)."]}